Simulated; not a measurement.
{"formula": "Ba4CmIr3O12", "space_group": "C2/m", "property": "magnetic ground state among collinear orders", "method": {"name": "r²SCAN", "program": "The DFT code, and the DFT code for spin–orbit coupling, in r²SCAN's locally collinear form", "known_error": "On compounds of Ce, Yb and the actinides in our tests, it told rightly whether a magnet has a net moment or is an antiferromagnet in 29 of 41, and gave moments to 30 of 43 that have no magnetic order."}, "notes": ["The moments are spins alone, and a site's is that within a sphere whose radius is about 0.4 of its atom's shortest bond. That holds only a third to three quarters of a 4d or 5d ion's spin.", "A label such as Ir2 counts that element's sites, in the structure's order.", "The values with spin–orbit coupling rest on a further run, with no atom moved and the spins started along c. All the others leave it out.", "Nearly all the compounds of Cm from which the hull is built are copies of like elements' compounds, so a missing competing phase is likelier than usual.", "The fillings of the 5f orbitals in these states weren't compared, so some of the difference between them may not be a coupling of the spins.", "Without a U, r²SCAN can turn an insulating oxide or halide with moments into a metal.", "The magnetic orders were compared without spin–orbit coupling, which is strong on Ir, and can change which is lowest.", "r²SCAN can give a metal moments that are too large, or that the real one lacks, and can choose the wrong order."], "caution": "Some of these results are doubtful; see the notes after them.", "values": {"magnetic_order": "antiferromagnetic", "kind_of_order_is_decided_in_this_method": true, "net_moment_μB_per_formula_unit": 0.0, "site_moments_μB": {"Cm": [6.1, -6.1], "Ir2": [0.44, -0.44], "O1": [0.12, -0.12], "O2": [0.06, -0.06], "O3": [0.07, -0.07], "O4": [0.04, -0.04]}, "with_spin_orbit": {"sizes_of_spin_moments_μB": {"Cm": 5.89, "Ir": {"from": 0.0, "to": 0.42}}}, "without_it_on_the_same_k_points": {"sizes_of_spin_moments_μB": {"Cm": 6.11, "Ir": {"from": 0.0, "to": 0.45}}}, "list_of_orders": [{"order": "the ground state's order (spins opposed in all of the Cm–Ir2 pairs at 4.18 Å and all of the Ir2–Ir2 pairs at 5.05 Å)", "energy_meV_per_magnetic_atom": -30}, {"order": "parallel spins on Cm with Ir2 opposed (0.3 μB on Ir)", "energy_meV_per_magnetic_atom": 0}, {"order": "spins opposed in 2/3 of the Cm–Ir2 pairs at 4.18 Å and all of the Ir2–Ir2 pairs at 5.05 Å", "energy_meV_per_magnetic_atom": 61}]}, "structure": {"cell": {"a": 10.227, "b": 5.927, "c": 10.58, "beta": 111.57}, "sites": [["Ba", "4i", 0.129, 0, 0.3907], ["Ba", "4i", 0.2776, 0, 0.8506], ["Cm", "2a", 0, 0, 0], ["Ir", "2d", 0, 0.5, 0.5], ["Ir", "4i", 0.4262, 0, 0.2437], ["O", "4i", 0.2362, 0, 0.1108], ["O", "4i", 0.3761, 0, 0.6115], ["O", "8j", 0.0197, 0.2635, 0.8556], ["O", "8j", 0.1178, 0.265, 0.6338]], "relaxed_in": "r²SCAN", "starting_structure": "a guess, made by putting other elements into another crystal's structure, with its cell estimated from like compounds, by learned potentials and a fit to DFT's volumes"}, "ground_state": {"method": "r²SCAN", "program": "The DFT code, and the DFT code for spin–orbit coupling, in r²SCAN's locally collinear form", "energy_above_hull_meV_per_atom": 0}, "notes_on_the_results": {"notes": ["By their coarse meshes of k-points, the list's energies can be several meV off.", "Spins are parallel out to 10.26 Å, and opposed in all of the Cm–Cm pairs at 10.35 Å and in all at 10.58 Å. The spins form alternating (001) layers, 9.8 Å apart. The pairs that O bridges at over 140° are Cm–O–Ir at 4.17 Å (166 to 169°), all opposed.", "This is the lowest state found from 13 collinear starts. The list's distances and energies, per Cm, are from rougher runs with fewer k-points, on the structure relaxed from parallel spins. With the two compared states relaxed and with the full k-points, this state lies 32 meV per Cm below the state whose large Cm spins are parallel. The list leaves out further states, from +117 up.", "The ground state's Fermi level lies about 0.3 eV below a gap of about 0.3 eV, with 4 holes between them for every 40 atoms.", "Spin–orbit coupling takes the ground state's density of states at the Fermi level from 0.35 to 0.18 per eV per atom. The states vary steeply with energy near the Fermi level, so their average can be far from the density at that level itself.", "The spins' common axis was held where it started, and another may be lower in energy.", "With spin–orbit coupling, Ir's spin density can point many ways within each atom, and r²SCAN has no unique form for that. The run with it takes the locally collinear form, which follows the spin's direction at each point. The gap and Ir's spin can depend strongly on that choice, and on the code. The projected form, which is the DFT code's default and takes only the spin along one axis, tends to give narrower gaps, and the multicollinear form wider ones. None is known to be the most accurate.", "The integral of the spin density's size, whatever its direction, is 8.69 μB per formula unit with the coupling and 9.04 without it."]}}